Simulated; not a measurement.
{"series": "Thermal ALD on Ru(0001) from [RuCl2(CO)3]2", "what_changes": "the co-reactant", "about": "These values are gathered from the members' own records, and the series may have further members that aren't given here. A pair of members is compared in the methods that have both. The methods disagree on it if two put it in opposite orders, each by more than any stated margin, and it's otherwise too close to tell if one is within that margin. Signs are counted likewise. A percentage is null where the mean size is within the margin. Agreement between methods doesn't show that they're right.", "quantities": [{"quantity": "the lowest temperature at which the film grows, limited or not, in K", "methods_and_checks": ["Our own mean-field simulations of thermal ALD on one face of the film, every 25 °C from 50 to 650 °C, with rate constants from plane-wave DFT: rev-vdW-DF2's structures and vibrations, and each functional's single points. The model has only the film's own surface and buries free carbon only where a quantity says so, so it can miss the decomposition that ends a real window. It assumes that by-products never return, so that an uphill cycle can run, that a dose of Si or B limits itself, and that just one layer of a compound film can react in a cycle, and mixes freely. It also assumes that H and a co-reactant's own species don't crowd the precursor's, though in DFT's layers they do. Many windows rest on that, so a note gives rev-vdW-DF2's value with shared crowding where it differs. Each cycle has its own list of steps, whose choice can change a carbon-bearing precursor's growth hundreds of times, and decide whether there is any. A full layer can jam, since a step's products need their whole size in it, which can give a false lack of growth. Growth counts as the film's where it's near its composition, the precursor doesn't go on depositing with its residues, and no one foreign solid stays favoured, with over one atom a nm² of its foreign elements on the face, through all the doses (in unlimited growth, the precursor's) of the last cycle, or of most of the last ones where they swing. One usually is after some dose, so a real film may be impure. Growth doesn't count as self-limited where a longer dose of the precursor, or of a co-reactant with Al or Zn, was found to raise the deposit steeply, to several layers. All four functionals put every checked deposition from a halide, a carbonyl or RuO4 too far uphill, by about half of its enthalpy's mean size, so a lack of growth, or etching, may be false even where they agree. This model missed our pass mark against published processes (70% of each outcome right, and temperatures within 50 K, better than guessing their median and 75% in order). So did an earlier version, whose cases guided its changes. It ran at its own doses, on flat faces, and is fitted to no case, but wasn't built blind to any. Growth counted, self-limited or not, at any temperature that the paper tried, unless one foreign solid stayed favoured. The figures are rev-vdW-DF2's. Its new cases are too few for a pass. Of 6 processes that grew the metal, it grew it in 3, but all of those are just old cases with one more dose. In 6 that grew an oxide or a nitride, it grew no metal, but nothing else either. For 7 precursors, its temperatures of decomposition were a mean 219 K from the published ones (42% of the absolute temperature; +162 K with its sign), or 120 K (23%; +40 K) if their carbon can become graphite, against 85 K for guessing their median. Many of the published ones are only upper bounds, and one is disputed. On the old cases, which are no test of the changes, it grew the metal in 19 of the 24 that did (RPBE in 4, and rev-vdW-DF2 in 2 if every adsorbate crowds every other), and wrongly in 3 of the 11 that didn't. It was off by 78 K (16%; +58 K) in 18 lowest reported temperatures of growth, against 47 K for guessing, and by 267 K (50%; +255 K) in 8 of decomposition, or 126 K (24%; +37 K) with graphite, against 86 K. Temperatures outside 50 to 650 °C count as those ends, and without graphite 9 of the 15 precursors didn't decompose below 650 °C. Most of the processes that grew the metal burn the ligands of Ru, Rh or Ir, and none confirms the model's growth from a chloride, or of a silicide or an aluminide. The model also missed our pass mark on published processes for Co, Cu, Ni, Pt, W and four nitrides, with no silicide or aluminide among them. They were listed beforehand, but the model was then changed after runs on closely related cycles, and a few weren't calculated. In rev-vdW-DF2 it grew the metal in 13 of 15 that did (7 if every adsorbate crowds every other, and 4 in RPBE), though two of those were only a Cu precursor's own decomposition. The count stayed at 13 until more of nitrogen's steps were added, which made it 14, but that came after these results had been seen, so the gain is no test. It grew the metal in just 2 of 12 more that had been set aside as poorer tests. It grew a conducting nitride in 2 of 10 that did, and only from 450 °C. Of 28 that gave an oxide, another nitride or nothing, it wrongly grew the conductor in 11 (4 with that crowding), and nothing in 14. With O₂ or O₃ as the only co-reactant, all 12 processes of Co, Cu, Ni and W really gave oxides, but it gave the metal in 7. It was off by a mean 122 K (23% of the absolute temperature; +89 K with its sign) in 11 lowest reported temperatures of growth, most of all on the nitrides, against 79 K for guessing their median. In 11 temperatures of decomposition, many only bounds and none on Cu or Ni, it was off by 264 K (51%; +264 K), or 135 K (26%; +84 K) with graphite, against 66 K. Those figures count as 650 °C the 2 that didn't grow below that, and the 7 that didn't decompose (1 with graphite)."], "members": [{"member": "(CH3)2NNH2", "note": "With shared crowding, 573 K. The precursor's carbon has no sink in the model's main runs, so any that stays shuts the face, and limits the growth by assumption. A lack of deposition by the precursor alone, or a window's upper end, is therefore no sign that it's stable. RuCl3 (which is assumed to be as volatile as RuI3) leaves as fast as its vapour pressure in the model allows at 425 to 475 °C in rev-vdW-DF2; 375 to 550 °C in r²SCAN+rVV10; 425 to 525 °C in optB88-vdW. That rate is an upper bound, and the pressure can be several powers of ten off, so any etching, onset or end of growth there is unsure.", "rev-vdW-DF2": 548.0, "r²SCAN+rVV10": 623.0, "optB88-vdW": 573.0, "RPBE": 623.0}, {"member": "(CH3)3CNH2", "note": "The precursor's carbon has no sink in the model's main runs, so any that stays shuts the face, and limits the growth by assumption. A lack of deposition by the precursor alone, or a window's upper end, is therefore no sign that it's stable. RuCl3 (which is assumed to be as volatile as RuI3) leaves as fast as its vapour pressure in the model allows at 425 to 475 °C in rev-vdW-DF2; 375 to 550 °C in r²SCAN+rVV10; 425 to 525 °C in optB88-vdW. That rate is an upper bound, and the pressure can be several powers of ten off, so any etching, onset or end of growth there is unsure.", "rev-vdW-DF2": 573.0, "r²SCAN+rVV10": 623.0, "optB88-vdW": 573.0, "RPBE": 623.0}, {"member": "Al(CH3)3", "note": "None up to 923 K in rev-vdW-DF2, r²SCAN+rVV10, optB88-vdW and RPBE. With shared crowding, 573 K. The cycles already deposit from 448 K in rev-vdW-DF2 (solid C), 473 K in r²SCAN+rVV10 (solid C), 398 K in optB88-vdW (solid C) and 373 K in RPBE (solid C), and only the favouring of that solid keeps this from counting. How much of it would form wasn't calculated. The precursor's carbon has no sink in the model's main runs, so any that stays shuts the face, and limits the growth by assumption. A lack of deposition by the precursor alone, or a window's upper end, is therefore no sign that it's stable. RuCl3 (which is assumed to be as volatile as RuI3) leaves as fast as its vapour pressure in the model allows at 425 to 475 °C in rev-vdW-DF2; 375 to 550 °C in r²SCAN+rVV10; 425 to 525 °C in optB88-vdW. That rate is an upper bound, and the pressure can be several powers of ten off, so any etching, onset or end of growth there is unsure. It may be saturated, since one layer of Al can reduce about 70 of a monohalide. Such swings need the model's uniform layer, and may not be real."}, {"member": "AlH3(N(CH3)3)", "note": "None up to 923 K in optB88-vdW. With shared crowding, none. The cycles already deposit from 348 K in optB88-vdW (solid AlN), and only the favouring of that solid keeps this from counting. How much of it would form wasn't calculated. At 75 °C rev-vdW-DF2 favours solid AlN after AlH3(N(CH3)3), by 0.72 eV an atom. The model keeps such atoms on top, for another dose to remove, so a real film may be less pure, or that solid. The precursor's carbon has no sink in the model's main runs, so any that stays shuts the face, and limits the growth by assumption. A lack of deposition by the precursor alone, or a window's upper end, is therefore no sign that it's stable. No calculated solid limits how fast AlHCl2 can leave, so that volatility is assumed. That rate is an upper bound, and the pressure can be several powers of ten off, so any etching, onset or end of growth there is unsure. Such swings need the model's uniform layer, and may not be real. Near or below the simulated amounts of AlCl*, DFT's layers rebuild the face or react, so their saturation is unsure, and a real face may go on reacting.", "rev-vdW-DF2": 348.0, "r²SCAN+rVV10": 398.0, "RPBE": 348.0}, {"member": "B2H6", "note": "With shared crowding, 623 K. The cycles already deposit from 323 K in rev-vdW-DF2 (solid RuB), 348 K in r²SCAN+rVV10 (solid RuB), 323 K in optB88-vdW (solid RuB) and 323 K in RPBE (solid RuB), and only the favouring of that solid keeps this from counting. How much of it would form wasn't calculated. The precursor's carbon has no sink in the model's main runs, so any that stays shuts the face, and limits the growth by assumption. A lack of deposition by the precursor alone, or a window's upper end, is therefore no sign that it's stable. RuCl3 (which is assumed to be as volatile as RuI3) leaves as fast as its vapour pressure in the model allows at 425 to 475 °C in rev-vdW-DF2; 375 to 550 °C in r²SCAN+rVV10; 425 to 525 °C in optB88-vdW. That rate is an upper bound, and the pressure can be several powers of ten off, so any etching, onset or end of growth there is unsure. It may be saturated, since one layer of Si or B can reduce about 40.", "rev-vdW-DF2": 398.0, "r²SCAN+rVV10": 423.0, "optB88-vdW": 373.0, "RPBE": 348.0}, {"member": "CH3CH(CH3)OH", "note": "The precursor's carbon has no sink in the model's main runs, so any that stays shuts the face, and limits the growth by assumption. A lack of deposition by the precursor alone, or a window's upper end, is therefore no sign that it's stable. RuCl3 (which is assumed to be as volatile as RuI3) leaves as fast as its vapour pressure in the model allows at 425 to 475 °C in rev-vdW-DF2; 375 to 550 °C in r²SCAN+rVV10; 425 to 525 °C in optB88-vdW. That rate is an upper bound, and the pressure can be several powers of ten off, so any etching, onset or end of growth there is unsure.", "rev-vdW-DF2": 573.0, "r²SCAN+rVV10": 623.0, "optB88-vdW": 573.0, "RPBE": 623.0}, {"member": "CH3CH2I and then H2", "note": "With shared crowding, 523 K. The precursor's carbon has no sink in the model's main runs, so any that stays shuts the face, and limits the growth by assumption. A lack of deposition by the precursor alone, or a window's upper end, is therefore no sign that it's stable. RuCl3 (which is assumed to be as volatile as RuI3) leaves as fast as its vapour pressure in the model allows at 425 to 475 °C in rev-vdW-DF2; 375 to 550 °C in r²SCAN+rVV10; 425 to 525 °C in optB88-vdW. That rate is an upper bound, and the pressure can be several powers of ten off, so any etching, onset or end of growth there is unsure.", "rev-vdW-DF2": 398.0, "r²SCAN+rVV10": 448.0, "optB88-vdW": 398.0, "RPBE": 373.0}, {"member": "CH3CH2OH", "note": "The precursor's carbon has no sink in the model's main runs, so any that stays shuts the face, and limits the growth by assumption. A lack of deposition by the precursor alone, or a window's upper end, is therefore no sign that it's stable. RuCl3 (which is assumed to be as volatile as RuI3) leaves as fast as its vapour pressure in the model allows at 425 to 475 °C in rev-vdW-DF2; 375 to 550 °C in r²SCAN+rVV10; 425 to 525 °C in optB88-vdW. That rate is an upper bound, and the pressure can be several powers of ten off, so any etching, onset or end of growth there is unsure.", "rev-vdW-DF2": 573.0, "r²SCAN+rVV10": 623.0, "optB88-vdW": 573.0, "RPBE": 623.0}, {"member": "CH3OH", "note": "The precursor's carbon has no sink in the model's main runs, so any that stays shuts the face, and limits the growth by assumption. A lack of deposition by the precursor alone, or a window's upper end, is therefore no sign that it's stable. RuCl3 (which is assumed to be as volatile as RuI3) leaves as fast as its vapour pressure in the model allows at 425 to 475 °C in rev-vdW-DF2; 375 to 550 °C in r²SCAN+rVV10; 425 to 525 °C in optB88-vdW. That rate is an upper bound, and the pressure can be several powers of ten off, so any etching, onset or end of growth there is unsure.", "rev-vdW-DF2": 573.0, "r²SCAN+rVV10": 623.0, "optB88-vdW": 573.0, "RPBE": 623.0}, {"member": "H2", "note": "With shared crowding, 523 K. The precursor's carbon has no sink in the model's main runs, so any that stays shuts the face, and limits the growth by assumption. A lack of deposition by the precursor alone, or a window's upper end, is therefore no sign that it's stable. RuCl3 (which is assumed to be as volatile as RuI3) leaves as fast as its vapour pressure in the model allows at 425 to 475 °C in rev-vdW-DF2; 375 to 550 °C in r²SCAN+rVV10; 425 to 525 °C in optB88-vdW. That rate is an upper bound, and the pressure can be several powers of ten off, so any etching, onset or end of growth there is unsure.", "rev-vdW-DF2": 398.0, "r²SCAN+rVV10": 448.0, "optB88-vdW": 398.0, "RPBE": 373.0}, {"member": "H2O", "note": "None up to 923 K in r²SCAN+rVV10. The cycles already deposit from 923 K in r²SCAN+rVV10 (solid RuO2) and 873 K in optB88-vdW (solid RuO2), and only the favouring of that solid keeps this from counting. How much of it would form wasn't calculated. The model keeps such atoms on top, for another dose to remove, so a real film may be less pure, or that solid. The precursor's carbon has no sink in the model's main runs, so any that stays shuts the face, and limits the growth by assumption. A lack of deposition by the precursor alone, or a window's upper end, is therefore no sign that it's stable. RuCl3 (which is assumed to be as volatile as RuI3) leaves as fast as its vapour pressure in the model allows at 425 to 475 °C in rev-vdW-DF2; 375 to 550 °C in r²SCAN+rVV10; 425 to 525 °C in optB88-vdW. That rate is an upper bound, and the pressure can be several powers of ten off, so any etching, onset or end of growth there is unsure. A functional was run so long at one temperature at most, so growth may start late at others too.", "rev-vdW-DF2": 473.0, "optB88-vdW": 898.0, "RPBE": 548.0}, {"member": "HCHO", "note": "With shared crowding, 548 K. The model keeps such atoms on top, for another dose to remove, so a real film may be less pure, or that solid. The precursor's carbon has no sink in the model's main runs, so any that stays shuts the face, and limits the growth by assumption. A lack of deposition by the precursor alone, or a window's upper end, is therefore no sign that it's stable. RuCl3 (which is assumed to be as volatile as RuI3) leaves as fast as its vapour pressure in the model allows at 425 to 475 °C in rev-vdW-DF2; 375 to 550 °C in r²SCAN+rVV10; 425 to 525 °C in optB88-vdW. That rate is an upper bound, and the pressure can be several powers of ten off, so any etching, onset or end of growth there is unsure.", "rev-vdW-DF2": 473.0, "r²SCAN+rVV10": 523.0, "optB88-vdW": 473.0, "RPBE": 498.0}, {"member": "HCOOH", "note": "With shared crowding, 548 K. The model keeps such atoms on top, for another dose to remove, so a real film may be less pure, or that solid. The precursor's carbon has no sink in the model's main runs, so any that stays shuts the face, and limits the growth by assumption. A lack of deposition by the precursor alone, or a window's upper end, is therefore no sign that it's stable. RuCl3 (which is assumed to be as volatile as RuI3) leaves as fast as its vapour pressure in the model allows at 425 to 475 °C in rev-vdW-DF2; 375 to 550 °C in r²SCAN+rVV10; 425 to 525 °C in optB88-vdW. That rate is an upper bound, and the pressure can be several powers of ten off, so any etching, onset or end of growth there is unsure.", "rev-vdW-DF2": 523.0, "r²SCAN+rVV10": 548.0, "optB88-vdW": 523.0, "RPBE": 548.0}, {"member": "HI and then H2", "note": "Perhaps lower in rev-vdW-DF2 and optB88-vdW. With shared crowding, 448 K. The precursor's carbon has no sink in the model's main runs, so any that stays shuts the face, and limits the growth by assumption. A lack of deposition by the precursor alone, or a window's upper end, is therefore no sign that it's stable. RuCl3 (which is assumed to be as volatile as RuI3) leaves as fast as its vapour pressure in the model allows at 425 to 475 °C in rev-vdW-DF2; 375 to 550 °C in r²SCAN+rVV10; 425 to 525 °C in optB88-vdW. That rate is an upper bound, and the pressure can be several powers of ten off, so any etching, onset or end of growth there is unsure.", "rev-vdW-DF2": 323.0, "r²SCAN+rVV10": 348.0, "optB88-vdW": 323.0, "RPBE": 348.0}, {"member": "N2H4", "note": "With shared crowding, 573 K. Its outcome depends on steps whose tops weren't found. The precursor's carbon has no sink in the model's main runs, so any that stays shuts the face, and limits the growth by assumption. A lack of deposition by the precursor alone, or a window's upper end, is therefore no sign that it's stable. RuCl3 (which is assumed to be as volatile as RuI3) leaves as fast as its vapour pressure in the model allows at 425 to 475 °C in rev-vdW-DF2; 375 to 550 °C in r²SCAN+rVV10; 425 to 525 °C in optB88-vdW. That rate is an upper bound, and the pressure can be several powers of ten off, so any etching, onset or end of growth there is unsure.", "rev-vdW-DF2": 523.0, "r²SCAN+rVV10": 573.0, "optB88-vdW": 548.0, "RPBE": 598.0}, {"member": "N2O", "note": "None up to 923 K in r²SCAN+rVV10. With shared crowding, 798 K. The cycles already deposit from 798 K in rev-vdW-DF2 (solid RuO2), 898 K in r²SCAN+rVV10 (solid RuO2) and 798 K in optB88-vdW (solid RuO2), and only the favouring of that solid keeps this from counting. How much of it would form wasn't calculated. The precursor's carbon has no sink in the model's main runs, so any that stays shuts the face, and limits the growth by assumption. A lack of deposition by the precursor alone, or a window's upper end, is therefore no sign that it's stable. RuCl3 (which is assumed to be as volatile as RuI3) leaves as fast as its vapour pressure in the model allows at 425 to 475 °C in rev-vdW-DF2; 375 to 550 °C in r²SCAN+rVV10; 425 to 525 °C in optB88-vdW. That rate is an upper bound, and the pressure can be several powers of ten off, so any etching, onset or end of growth there is unsure.", "rev-vdW-DF2": 823.0, "optB88-vdW": 823.0, "RPBE": 623.0}, {"member": "NH3", "note": "With shared crowding, 573 K. Its outcome depends on steps whose tops weren't found. The precursor's carbon has no sink in the model's main runs, so any that stays shuts the face, and limits the growth by assumption. A lack of deposition by the precursor alone, or a window's upper end, is therefore no sign that it's stable. RuCl3 (which is assumed to be as volatile as RuI3) leaves as fast as its vapour pressure in the model allows at 425 to 475 °C in rev-vdW-DF2; 375 to 550 °C in r²SCAN+rVV10; 425 to 525 °C in optB88-vdW. That rate is an upper bound, and the pressure can be several powers of ten off, so any etching, onset or end of growth there is unsure.", "rev-vdW-DF2": 548.0, "r²SCAN+rVV10": 623.0, "optB88-vdW": 573.0, "RPBE": 623.0}, {"member": "NH3 and then H2", "note": "With shared crowding, 523 K. The precursor's carbon has no sink in the model's main runs, so any that stays shuts the face, and limits the growth by assumption. A lack of deposition by the precursor alone, or a window's upper end, is therefore no sign that it's stable. RuCl3 (which is assumed to be as volatile as RuI3) leaves as fast as its vapour pressure in the model allows at 425 to 475 °C in rev-vdW-DF2; 375 to 550 °C in r²SCAN+rVV10; 425 to 525 °C in optB88-vdW. That rate is an upper bound, and the pressure can be several powers of ten off, so any etching, onset or end of growth there is unsure.", "rev-vdW-DF2": 398.0, "r²SCAN+rVV10": 448.0, "optB88-vdW": 398.0, "RPBE": 373.0}, {"member": "O2", "note": "None up to 923 K in r²SCAN+rVV10 and RPBE. The cycles already deposit from 898 K in r²SCAN+rVV10 (solid RuO2) and 798 K in optB88-vdW (solid RuO2), and only the favouring of that solid keeps this from counting. How much of it would form wasn't calculated. The precursor's carbon has no sink in the model's main runs, so any that stays shuts the face, and limits the growth by assumption. A lack of deposition by the precursor alone, or a window's upper end, is therefore no sign that it's stable. RuCl3 (which is assumed to be as volatile as RuI3) or RuO2 leaves as fast as its vapour pressure in the model allows at 425 to 475 °C in rev-vdW-DF2; 375 to 550 °C in r²SCAN+rVV10; 425 to 525 °C in optB88-vdW; 500 °C in RPBE. That rate is an upper bound, and the pressure can be several powers of ten off, so any etching, onset or end of growth there is unsure. Up to 400 °C the film is etched as RuO4 in only some functionals (350 to 400 °C in RPBE), so that may be their error.", "rev-vdW-DF2": 823.0, "optB88-vdW": 823.0}, {"member": "O2 and then CH3OH", "note": "None up to 923 K in r²SCAN+rVV10 and RPBE. The cycles already deposit from 898 K in r²SCAN+rVV10 (solid RuO2) and 773 K in optB88-vdW (solid RuO2), and only the favouring of that solid keeps this from counting. How much of it would form wasn't calculated. The precursor's carbon has no sink in the model's main runs, so any that stays shuts the face, and limits the growth by assumption. A lack of deposition by the precursor alone, or a window's upper end, is therefore no sign that it's stable. RuCl3 (which is assumed to be as volatile as RuI3) or RuO2 leaves as fast as its vapour pressure in the model allows at 425 to 475 °C in rev-vdW-DF2; 375 to 550 °C in r²SCAN+rVV10; 425 to 525 °C in optB88-vdW; 500 °C in RPBE. That rate is an upper bound, and the pressure can be several powers of ten off, so any etching, onset or end of growth there is unsure. Up to 400 °C the film is etched as RuO4 in only some functionals (350 to 400 °C in RPBE), so that may be their error.", "rev-vdW-DF2": 798.0, "optB88-vdW": 823.0}, {"member": "O2 and then H2", "note": "With shared crowding, 648 K. At 250 °C rev-vdW-DF2 favours solid RuO2 after O2, by 0.72 eV an atom. The model keeps such atoms on top, for another dose to remove, so a real film may be less pure, or that solid. The precursor's carbon has no sink in the model's main runs, so any that stays shuts the face, and limits the growth by assumption. A lack of deposition by the precursor alone, or a window's upper end, is therefore no sign that it's stable. RuCl3 (which is assumed to be as volatile as RuI3) or RuO2 leaves as fast as its vapour pressure in the model allows at 425 to 475 °C in rev-vdW-DF2; 375 to 550 °C in r²SCAN+rVV10; 425 to 525 °C in optB88-vdW; 500 °C in RPBE. That rate is an upper bound, and the pressure can be several powers of ten off, so any etching, onset or end of growth there is unsure.", "rev-vdW-DF2": 448.0, "r²SCAN+rVV10": 473.0, "optB88-vdW": 448.0, "RPBE": 473.0}, {"member": "O2 and then NH3", "note": "None up to 923 K in RPBE. With shared crowding, 798 K. The cycles already deposit from 648 K in rev-vdW-DF2 (solid RuO2), 698 K in r²SCAN+rVV10 (solid RuO2) and 648 K in optB88-vdW (solid RuO2), and only the favouring of that solid keeps this from counting. How much of it would form wasn't calculated. The precursor's carbon has no sink in the model's main runs, so any that stays shuts the face, and limits the growth by assumption. A lack of deposition by the precursor alone, or a window's upper end, is therefore no sign that it's stable. RuCl3 (which is assumed to be as volatile as RuI3) or RuO2 leaves as fast as its vapour pressure in the model allows at 425 to 475 °C in rev-vdW-DF2; 375 to 550 °C in r²SCAN+rVV10; 425 to 525 °C in optB88-vdW; 500 °C in RPBE. That rate is an upper bound, and the pressure can be several powers of ten off, so any etching, onset or end of growth there is unsure. Up to 400 °C the film is etched as RuO4 in only some functionals (350 to 400 °C in RPBE), so that may be their error.", "rev-vdW-DF2": 698.0, "r²SCAN+rVV10": 773.0, "optB88-vdW": 773.0}, {"member": "O3", "note": "None up to 923 K in r²SCAN+rVV10. The cycles already deposit from 898 K in r²SCAN+rVV10 (solid RuO2) and 798 K in optB88-vdW (solid RuO2), and only the favouring of that solid keeps this from counting. How much of it would form wasn't calculated. The precursor's carbon has no sink in the model's main runs, so any that stays shuts the face, and limits the growth by assumption. A lack of deposition by the precursor alone, or a window's upper end, is therefore no sign that it's stable. RuCl3 (which is assumed to be as volatile as RuI3) leaves as fast as its vapour pressure in the model allows at 425 to 475 °C in rev-vdW-DF2; 375 to 550 °C in r²SCAN+rVV10; 425 to 525 °C in optB88-vdW. That rate is an upper bound, and the pressure can be several powers of ten off, so any etching, onset or end of growth there is unsure. Up to 400 °C the film is etched as RuO4 in only some functionals (350 to 400 °C in RPBE), so that may be their error.", "rev-vdW-DF2": 823.0, "optB88-vdW": 823.0, "RPBE": 748.0}, {"member": "O3 and then H2", "note": "With shared crowding, 648 K. At 250 °C rev-vdW-DF2 favours solid RuO2 after O3, by 0.84 eV an atom. The model keeps such atoms on top, for another dose to remove, so a real film may be less pure, or that solid. The precursor's carbon has no sink in the model's main runs, so any that stays shuts the face, and limits the growth by assumption. A lack of deposition by the precursor alone, or a window's upper end, is therefore no sign that it's stable. RuCl3 (which is assumed to be as volatile as RuI3) leaves as fast as its vapour pressure in the model allows at 425 to 475 °C in rev-vdW-DF2; 375 to 550 °C in r²SCAN+rVV10; 425 to 525 °C in optB88-vdW. That rate is an upper bound, and the pressure can be several powers of ten off, so any etching, onset or end of growth there is unsure.", "rev-vdW-DF2": 448.0, "r²SCAN+rVV10": 473.0, "optB88-vdW": 448.0, "RPBE": 473.0}, {"member": "Si2H6", "note": "With shared crowding, none. The cycles already deposit from 323 K in rev-vdW-DF2 (solid Ru2Si3), 348 K in r²SCAN+rVV10 (solid Ru2Si3), 323 K in optB88-vdW (solid Ru2Si3) and 323 K in RPBE (solid RuSi), and only the favouring of that solid keeps this from counting. How much of it would form wasn't calculated. At 250 °C rev-vdW-DF2 favours solid Ru2Si3 after Si2H6, by 1.09 eV an atom. The model keeps such atoms on top, for another dose to remove, so a real film may be less pure, or that solid. The precursor's carbon has no sink in the model's main runs, so any that stays shuts the face, and limits the growth by assumption. A lack of deposition by the precursor alone, or a window's upper end, is therefore no sign that it's stable. RuCl3 (which is assumed to be as volatile as RuI3) leaves as fast as its vapour pressure in the model allows at 425 to 475 °C in rev-vdW-DF2; 375 to 550 °C in r²SCAN+rVV10; 425 to 525 °C in optB88-vdW. That rate is an upper bound, and the pressure can be several powers of ten off, so any etching, onset or end of growth there is unsure.", "rev-vdW-DF2": 423.0, "r²SCAN+rVV10": 423.0, "optB88-vdW": 398.0, "RPBE": 373.0}, {"member": "SiH(CH3)3", "note": "None up to 923 K in rev-vdW-DF2, r²SCAN+rVV10 and optB88-vdW. With shared crowding, 573 K. The cycles already deposit from 448 K in rev-vdW-DF2 (solid C), 498 K in r²SCAN+rVV10 (solid C) and 423 K in optB88-vdW (solid C), and only the favouring of that solid keeps this from counting. How much of it would form wasn't calculated. The precursor's carbon has no sink in the model's main runs, so any that stays shuts the face, and limits the growth by assumption. A lack of deposition by the precursor alone, or a window's upper end, is therefore no sign that it's stable. RuCl3 (which is assumed to be as volatile as RuI3) leaves as fast as its vapour pressure in the model allows at 425 to 475 °C in rev-vdW-DF2; 375 to 550 °C in r²SCAN+rVV10; 425 to 525 °C in optB88-vdW. That rate is an upper bound, and the pressure can be several powers of ten off, so any etching, onset or end of growth there is unsure.", "RPBE": 473.0}, {"member": "SiH4", "note": "With shared crowding, none. The cycles already deposit from 323 K in rev-vdW-DF2 (solid Ru2Si3), 348 K in r²SCAN+rVV10 (solid Ru2Si3), 323 K in optB88-vdW (solid Ru2Si3) and 323 K in RPBE (solid RuSi), and only the favouring of that solid keeps this from counting. How much of it would form wasn't calculated. At 250 °C rev-vdW-DF2 favours solid Ru2Si3 after SiH4, by 1.06 eV an atom. The model keeps such atoms on top, for another dose to remove, so a real film may be less pure, or that solid. The precursor's carbon has no sink in the model's main runs, so any that stays shuts the face, and limits the growth by assumption. A lack of deposition by the precursor alone, or a window's upper end, is therefore no sign that it's stable. RuCl3 (which is assumed to be as volatile as RuI3) leaves as fast as its vapour pressure in the model allows at 425 to 475 °C in rev-vdW-DF2; 375 to 550 °C in r²SCAN+rVV10; 425 to 525 °C in optB88-vdW. That rate is an upper bound, and the pressure can be several powers of ten off, so any etching, onset or end of growth there is unsure.", "rev-vdW-DF2": 423.0, "r²SCAN+rVV10": 423.0, "optB88-vdW": 398.0, "RPBE": 373.0}, {"member": "Zn(C2H5)2", "note": "None up to 923 K in rev-vdW-DF2, r²SCAN+rVV10, optB88-vdW and RPBE. With shared crowding, 573 K. The cycles already deposit from 448 K in rev-vdW-DF2 (solid C), 923 K in r²SCAN+rVV10 (solid C), 348 K in optB88-vdW (solid C) and 323 K in RPBE (solid C), and only the favouring of that solid keeps this from counting. How much of it would form wasn't calculated. The precursor's carbon has no sink in the model's main runs, so any that stays shuts the face, and limits the growth by assumption. A lack of deposition by the precursor alone, or a window's upper end, is therefore no sign that it's stable. In r²SCAN+rVV10 the equations couldn't be integrated at some temperatures up to 400 °C, which count as giving no growth. That rate is an upper bound, and the pressure can be several powers of ten off, so any etching, onset or end of growth there is unsure. "}, {"member": "chd", "note": "With shared crowding, 573 K. The precursor's carbon has no sink in the model's main runs, so any that stays shuts the face, and limits the growth by assumption. A lack of deposition by the precursor alone, or a window's upper end, is therefore no sign that it's stable. RuCl3 (which is assumed to be as volatile as RuI3) leaves as fast as its vapour pressure in the model allows at 425 to 475 °C in rev-vdW-DF2; 375 to 550 °C in r²SCAN+rVV10; 425 to 525 °C in optB88-vdW. That rate is an upper bound, and the pressure can be several powers of ten off, so any etching, onset or end of growth there is unsure. ", "rev-vdW-DF2": 548.0, "r²SCAN+rVV10": 623.0, "optB88-vdW": 573.0, "RPBE": 623.0}], "agreement": {"all methods but RPBE": {"on_each_member's_sign": {"agree": 26, "disagree": 0}, "on_each_pair's_order": {"agree": 232, "disagree": 14, "too_close_to_tell": 74}}, "all methods": {"on_each_member's_sign": {"agree": 26, "disagree": 0}, "on_each_pair's_order": {"agree": 218, "disagree": 14, "too_close_to_tell": 91}}, "optB88-vdW against rev-vdW-DF2": {"on_each_member's_sign": {"disagree": 0}, "on_each_pair's_order": {"agree": 223, "disagree": 14, "too_close_to_tell": 63}, "mean_difference": 22.0, "mean_absolute_difference_as_percent_of_the_mean_size": 5.2, "mean_absolute_difference_in_changes_between_members_as_percent_of_their_mean_size": 31.8}, "r²SCAN+rVV10 against rev-vdW-DF2": {"on_each_member's_sign": {"agree": 21, "disagree": 0}, "on_each_pair's_order": {"agree": 149, "disagree": 0, "too_close_to_tell": 61}, "mean_difference": 44.0, "mean_absolute_difference_as_percent_of_the_mean_size": 9.1, "mean_absolute_difference_in_changes_between_members_as_percent_of_their_mean_size": 22.6}, "RPBE against rev-vdW-DF2": {"on_each_member's_sign": {"agree": 23, "disagree": 0}, "on_each_pair's_order": {"agree": 173, "disagree": 0, "too_close_to_tell": 80}, "mean_difference": 8.7, "mean_absolute_difference_as_percent_of_the_mean_size": 10.4, "mean_absolute_difference_in_changes_between_members_as_percent_of_their_mean_size": 51.4}}}, {"quantity": "the width of the film's window of self-limited growth up to 400 °C, in K (25 for each temperature in it)", "methods_and_checks": ["Our own mean-field simulations of thermal ALD on one face of the film, every 25 °C from 50 to 650 °C, with rate constants from plane-wave DFT: rev-vdW-DF2's structures and vibrations, and each functional's single points. The model has only the film's own surface and buries free carbon only where a quantity says so, so it can miss the decomposition that ends a real window. It assumes that by-products never return, so that an uphill cycle can run, that a dose of Si or B limits itself, and that just one layer of a compound film can react in a cycle, and mixes freely. It also assumes that H and a co-reactant's own species don't crowd the precursor's, though in DFT's layers they do. Many windows rest on that, so a note gives rev-vdW-DF2's value with shared crowding where it differs. Each cycle has its own list of steps, whose choice can change a carbon-bearing precursor's growth hundreds of times, and decide whether there is any. A full layer can jam, since a step's products need their whole size in it, which can give a false lack of growth. Growth counts as the film's where it's near its composition, the precursor doesn't go on depositing with its residues, and no one foreign solid stays favoured, with over one atom a nm² of its foreign elements on the face, through all the doses (in unlimited growth, the precursor's) of the last cycle, or of most of the last ones where they swing. One usually is after some dose, so a real film may be impure. Growth doesn't count as self-limited where a longer dose of the precursor, or of a co-reactant with Al or Zn, was found to raise the deposit steeply, to several layers. All four functionals put every checked deposition from a halide, a carbonyl or RuO4 too far uphill, by about half of its enthalpy's mean size, so a lack of growth, or etching, may be false even where they agree. This model missed our pass mark against published processes (70% of each outcome right, and temperatures within 50 K, better than guessing their median and 75% in order). So did an earlier version, whose cases guided its changes. It ran at its own doses, on flat faces, and is fitted to no case, but wasn't built blind to any. Growth counted, self-limited or not, at any temperature that the paper tried, unless one foreign solid stayed favoured. The figures are rev-vdW-DF2's. Its new cases are too few for a pass. Of 6 processes that grew the metal, it grew it in 3, but all of those are just old cases with one more dose. In 6 that grew an oxide or a nitride, it grew no metal, but nothing else either. For 7 precursors, its temperatures of decomposition were a mean 219 K from the published ones (42% of the absolute temperature; +162 K with its sign), or 120 K (23%; +40 K) if their carbon can become graphite, against 85 K for guessing their median. Many of the published ones are only upper bounds, and one is disputed. On the old cases, which are no test of the changes, it grew the metal in 19 of the 24 that did (RPBE in 4, and rev-vdW-DF2 in 2 if every adsorbate crowds every other), and wrongly in 3 of the 11 that didn't. It was off by 78 K (16%; +58 K) in 18 lowest reported temperatures of growth, against 47 K for guessing, and by 267 K (50%; +255 K) in 8 of decomposition, or 126 K (24%; +37 K) with graphite, against 86 K. Temperatures outside 50 to 650 °C count as those ends, and without graphite 9 of the 15 precursors didn't decompose below 650 °C. Most of the processes that grew the metal burn the ligands of Ru, Rh or Ir, and none confirms the model's growth from a chloride, or of a silicide or an aluminide. The model also missed our pass mark on published processes for Co, Cu, Ni, Pt, W and four nitrides, with no silicide or aluminide among them. They were listed beforehand, but the model was then changed after runs on closely related cycles, and a few weren't calculated. In rev-vdW-DF2 it grew the metal in 13 of 15 that did (7 if every adsorbate crowds every other, and 4 in RPBE), though two of those were only a Cu precursor's own decomposition. The count stayed at 13 until more of nitrogen's steps were added, which made it 14, but that came after these results had been seen, so the gain is no test. It grew the metal in just 2 of 12 more that had been set aside as poorer tests. It grew a conducting nitride in 2 of 10 that did, and only from 450 °C. Of 28 that gave an oxide, another nitride or nothing, it wrongly grew the conductor in 11 (4 with that crowding), and nothing in 14. With O₂ or O₃ as the only co-reactant, all 12 processes of Co, Cu, Ni and W really gave oxides, but it gave the metal in 7. It was off by a mean 122 K (23% of the absolute temperature; +89 K with its sign) in 11 lowest reported temperatures of growth, most of all on the nitrides, against 79 K for guessing their median. In 11 temperatures of decomposition, many only bounds and none on Cu or Ni, it was off by 264 K (51%; +264 K), or 135 K (26%; +84 K) with graphite, against 66 K. Those figures count as 650 °C the 2 that didn't grow below that, and the 7 that didn't decompose (1 with graphite)."], "members": [{"member": "(CH3)2NNH2", "note": "The precursor's carbon has no sink in the model's main runs, so any that stays shuts the face, and limits the growth by assumption. A lack of deposition by the precursor alone, or a window's upper end, is therefore no sign that it's stable. RuCl3 (which is assumed to be as volatile as RuI3) leaves as fast as its vapour pressure in the model allows at 425 to 475 °C in rev-vdW-DF2; 375 to 550 °C in r²SCAN+rVV10; 425 to 525 °C in optB88-vdW. That rate is an upper bound, and the pressure can be several powers of ten off, so any etching, onset or end of growth there is unsure.", "rev-vdW-DF2": 0.0, "r²SCAN+rVV10": 0.0, "optB88-vdW": 0.0, "RPBE": 0.0}, {"member": "(CH3)3CNH2", "note": "The precursor's carbon has no sink in the model's main runs, so any that stays shuts the face, and limits the growth by assumption. A lack of deposition by the precursor alone, or a window's upper end, is therefore no sign that it's stable. RuCl3 (which is assumed to be as volatile as RuI3) leaves as fast as its vapour pressure in the model allows at 425 to 475 °C in rev-vdW-DF2; 375 to 550 °C in r²SCAN+rVV10; 425 to 525 °C in optB88-vdW. That rate is an upper bound, and the pressure can be several powers of ten off, so any etching, onset or end of growth there is unsure.", "rev-vdW-DF2": 0.0, "r²SCAN+rVV10": 0.0, "optB88-vdW": 0.0, "RPBE": 0.0}, {"member": "Al(CH3)3", "note": "The precursor's carbon has no sink in the model's main runs, so any that stays shuts the face, and limits the growth by assumption. A lack of deposition by the precursor alone, or a window's upper end, is therefore no sign that it's stable. RuCl3 (which is assumed to be as volatile as RuI3) leaves as fast as its vapour pressure in the model allows at 425 to 475 °C in rev-vdW-DF2; 375 to 550 °C in r²SCAN+rVV10; 425 to 525 °C in optB88-vdW. That rate is an upper bound, and the pressure can be several powers of ten off, so any etching, onset or end of growth there is unsure. It may be saturated, since one layer of Al can reduce about 70 of a monohalide. Such swings need the model's uniform layer, and may not be real.", "rev-vdW-DF2": 0.0, "r²SCAN+rVV10": 0.0, "optB88-vdW": 0.0, "RPBE": 0.0}, {"member": "AlH3(N(CH3)3)", "note": "The precursor's carbon has no sink in the model's main runs, so any that stays shuts the face, and limits the growth by assumption. A lack of deposition by the precursor alone, or a window's upper end, is therefore no sign that it's stable. No calculated solid limits how fast AlHCl2 can leave, so that volatility is assumed. That rate is an upper bound, and the pressure can be several powers of ten off, so any etching, onset or end of growth there is unsure. Such swings need the model's uniform layer, and may not be real. Near or below the simulated amounts of AlCl*, DFT's layers rebuild the face or react, so their saturation is unsure, and a real face may go on reacting.", "rev-vdW-DF2": 0.0, "r²SCAN+rVV10": 0.0, "optB88-vdW": 0.0}, {"member": "B2H6", "note": "The precursor's carbon has no sink in the model's main runs, so any that stays shuts the face, and limits the growth by assumption. A lack of deposition by the precursor alone, or a window's upper end, is therefore no sign that it's stable. RuCl3 (which is assumed to be as volatile as RuI3) leaves as fast as its vapour pressure in the model allows at 425 to 475 °C in rev-vdW-DF2; 375 to 550 °C in r²SCAN+rVV10; 425 to 525 °C in optB88-vdW. That rate is an upper bound, and the pressure can be several powers of ten off, so any etching, onset or end of growth there is unsure. It may be saturated, since one layer of Si or B can reduce about 40.", "rev-vdW-DF2": 0.0, "RPBE": 0.0}, {"member": "CH3CH(CH3)OH", "note": "The precursor's carbon has no sink in the model's main runs, so any that stays shuts the face, and limits the growth by assumption. A lack of deposition by the precursor alone, or a window's upper end, is therefore no sign that it's stable. RuCl3 (which is assumed to be as volatile as RuI3) leaves as fast as its vapour pressure in the model allows at 425 to 475 °C in rev-vdW-DF2; 375 to 550 °C in r²SCAN+rVV10; 425 to 525 °C in optB88-vdW. That rate is an upper bound, and the pressure can be several powers of ten off, so any etching, onset or end of growth there is unsure.", "rev-vdW-DF2": 0.0, "r²SCAN+rVV10": 0.0, "optB88-vdW": 0.0, "RPBE": 0.0}, {"member": "CH3CH2I and then H2", "note": "With shared crowding, 50 K. The precursor's carbon has no sink in the model's main runs, so any that stays shuts the face, and limits the growth by assumption. A lack of deposition by the precursor alone, or a window's upper end, is therefore no sign that it's stable. RuCl3 (which is assumed to be as volatile as RuI3) leaves as fast as its vapour pressure in the model allows at 425 to 475 °C in rev-vdW-DF2; 375 to 550 °C in r²SCAN+rVV10; 425 to 525 °C in optB88-vdW. That rate is an upper bound, and the pressure can be several powers of ten off, so any etching, onset or end of growth there is unsure."}, {"member": "CH3CH2OH", "note": "The precursor's carbon has no sink in the model's main runs, so any that stays shuts the face, and limits the growth by assumption. A lack of deposition by the precursor alone, or a window's upper end, is therefore no sign that it's stable. RuCl3 (which is assumed to be as volatile as RuI3) leaves as fast as its vapour pressure in the model allows at 425 to 475 °C in rev-vdW-DF2; 375 to 550 °C in r²SCAN+rVV10; 425 to 525 °C in optB88-vdW. That rate is an upper bound, and the pressure can be several powers of ten off, so any etching, onset or end of growth there is unsure.", "rev-vdW-DF2": 0.0, "r²SCAN+rVV10": 0.0, "optB88-vdW": 0.0, "RPBE": 0.0}, {"member": "CH3OH", "note": "The precursor's carbon has no sink in the model's main runs, so any that stays shuts the face, and limits the growth by assumption. A lack of deposition by the precursor alone, or a window's upper end, is therefore no sign that it's stable. RuCl3 (which is assumed to be as volatile as RuI3) leaves as fast as its vapour pressure in the model allows at 425 to 475 °C in rev-vdW-DF2; 375 to 550 °C in r²SCAN+rVV10; 425 to 525 °C in optB88-vdW. That rate is an upper bound, and the pressure can be several powers of ten off, so any etching, onset or end of growth there is unsure.", "rev-vdW-DF2": 0.0, "r²SCAN+rVV10": 0.0, "optB88-vdW": 0.0, "RPBE": 0.0}, {"member": "H2", "note": "With shared crowding, 50 K. The precursor's carbon has no sink in the model's main runs, so any that stays shuts the face, and limits the growth by assumption. A lack of deposition by the precursor alone, or a window's upper end, is therefore no sign that it's stable. RuCl3 (which is assumed to be as volatile as RuI3) leaves as fast as its vapour pressure in the model allows at 425 to 475 °C in rev-vdW-DF2; 375 to 550 °C in r²SCAN+rVV10; 425 to 525 °C in optB88-vdW. That rate is an upper bound, and the pressure can be several powers of ten off, so any etching, onset or end of growth there is unsure."}, {"member": "H2O", "note": "With shared crowding, 50 K. The model keeps such atoms on top, for another dose to remove, so a real film may be less pure, or that solid. The precursor's carbon has no sink in the model's main runs, so any that stays shuts the face, and limits the growth by assumption. A lack of deposition by the precursor alone, or a window's upper end, is therefore no sign that it's stable. RuCl3 (which is assumed to be as volatile as RuI3) leaves as fast as its vapour pressure in the model allows at 425 to 475 °C in rev-vdW-DF2; 375 to 550 °C in r²SCAN+rVV10; 425 to 525 °C in optB88-vdW. That rate is an upper bound, and the pressure can be several powers of ten off, so any etching, onset or end of growth there is unsure. A functional was run so long at one temperature at most, so growth may start late at others too.", "r²SCAN+rVV10": 0.0, "optB88-vdW": 0.0}, {"member": "HCHO", "note": "With shared crowding, 0 K. The model keeps such atoms on top, for another dose to remove, so a real film may be less pure, or that solid. The precursor's carbon has no sink in the model's main runs, so any that stays shuts the face, and limits the growth by assumption. A lack of deposition by the precursor alone, or a window's upper end, is therefore no sign that it's stable. RuCl3 (which is assumed to be as volatile as RuI3) leaves as fast as its vapour pressure in the model allows at 425 to 475 °C in rev-vdW-DF2; 375 to 550 °C in r²SCAN+rVV10; 425 to 525 °C in optB88-vdW. That rate is an upper bound, and the pressure can be several powers of ten off, so any etching, onset or end of growth there is unsure."}, {"member": "HCOOH", "note": "With shared crowding, 0 K. The model keeps such atoms on top, for another dose to remove, so a real film may be less pure, or that solid. The precursor's carbon has no sink in the model's main runs, so any that stays shuts the face, and limits the growth by assumption. A lack of deposition by the precursor alone, or a window's upper end, is therefore no sign that it's stable. RuCl3 (which is assumed to be as volatile as RuI3) leaves as fast as its vapour pressure in the model allows at 425 to 475 °C in rev-vdW-DF2; 375 to 550 °C in r²SCAN+rVV10; 425 to 525 °C in optB88-vdW. That rate is an upper bound, and the pressure can be several powers of ten off, so any etching, onset or end of growth there is unsure.", "r²SCAN+rVV10": 75.0, "optB88-vdW": 75.0}, {"member": "HI and then H2", "note": "The precursor's carbon has no sink in the model's main runs, so any that stays shuts the face, and limits the growth by assumption. A lack of deposition by the precursor alone, or a window's upper end, is therefore no sign that it's stable. RuCl3 (which is assumed to be as volatile as RuI3) leaves as fast as its vapour pressure in the model allows at 425 to 475 °C in rev-vdW-DF2; 375 to 550 °C in r²SCAN+rVV10; 425 to 525 °C in optB88-vdW. That rate is an upper bound, and the pressure can be several powers of ten off, so any etching, onset or end of growth there is unsure."}, {"member": "N2H4", "note": "With shared crowding, 0 K. Its outcome depends on steps whose tops weren't found. The precursor's carbon has no sink in the model's main runs, so any that stays shuts the face, and limits the growth by assumption. A lack of deposition by the precursor alone, or a window's upper end, is therefore no sign that it's stable. RuCl3 (which is assumed to be as volatile as RuI3) leaves as fast as its vapour pressure in the model allows at 425 to 475 °C in rev-vdW-DF2; 375 to 550 °C in r²SCAN+rVV10; 425 to 525 °C in optB88-vdW. That rate is an upper bound, and the pressure can be several powers of ten off, so any etching, onset or end of growth there is unsure.", "RPBE": 0.0}, {"member": "N2O", "note": "The precursor's carbon has no sink in the model's main runs, so any that stays shuts the face, and limits the growth by assumption. A lack of deposition by the precursor alone, or a window's upper end, is therefore no sign that it's stable. RuCl3 (which is assumed to be as volatile as RuI3) leaves as fast as its vapour pressure in the model allows at 425 to 475 °C in rev-vdW-DF2; 375 to 550 °C in r²SCAN+rVV10; 425 to 525 °C in optB88-vdW. That rate is an upper bound, and the pressure can be several powers of ten off, so any etching, onset or end of growth there is unsure.", "rev-vdW-DF2": 0.0, "r²SCAN+rVV10": 0.0, "optB88-vdW": 0.0, "RPBE": 0.0}, {"member": "NH3", "note": "Its outcome depends on steps whose tops weren't found. The precursor's carbon has no sink in the model's main runs, so any that stays shuts the face, and limits the growth by assumption. A lack of deposition by the precursor alone, or a window's upper end, is therefore no sign that it's stable. RuCl3 (which is assumed to be as volatile as RuI3) leaves as fast as its vapour pressure in the model allows at 425 to 475 °C in rev-vdW-DF2; 375 to 550 °C in r²SCAN+rVV10; 425 to 525 °C in optB88-vdW. That rate is an upper bound, and the pressure can be several powers of ten off, so any etching, onset or end of growth there is unsure.", "rev-vdW-DF2": 0.0, "r²SCAN+rVV10": 0.0, "optB88-vdW": 0.0, "RPBE": 0.0}, {"member": "NH3 and then H2", "note": "With shared crowding, 50 K. The precursor's carbon has no sink in the model's main runs, so any that stays shuts the face, and limits the growth by assumption. A lack of deposition by the precursor alone, or a window's upper end, is therefore no sign that it's stable. RuCl3 (which is assumed to be as volatile as RuI3) leaves as fast as its vapour pressure in the model allows at 425 to 475 °C in rev-vdW-DF2; 375 to 550 °C in r²SCAN+rVV10; 425 to 525 °C in optB88-vdW. That rate is an upper bound, and the pressure can be several powers of ten off, so any etching, onset or end of growth there is unsure."}, {"member": "O2", "note": "The precursor's carbon has no sink in the model's main runs, so any that stays shuts the face, and limits the growth by assumption. A lack of deposition by the precursor alone, or a window's upper end, is therefore no sign that it's stable. RuCl3 (which is assumed to be as volatile as RuI3) or RuO2 leaves as fast as its vapour pressure in the model allows at 425 to 475 °C in rev-vdW-DF2; 375 to 550 °C in r²SCAN+rVV10; 425 to 525 °C in optB88-vdW; 500 °C in RPBE. That rate is an upper bound, and the pressure can be several powers of ten off, so any etching, onset or end of growth there is unsure. Up to 400 °C the film is etched as RuO4 in only some functionals (350 to 400 °C in RPBE), so that may be their error.", "rev-vdW-DF2": 0.0, "r²SCAN+rVV10": 0.0, "optB88-vdW": 0.0, "RPBE": 0.0}, {"member": "O2 and then CH3OH", "note": "The precursor's carbon has no sink in the model's main runs, so any that stays shuts the face, and limits the growth by assumption. A lack of deposition by the precursor alone, or a window's upper end, is therefore no sign that it's stable. RuCl3 (which is assumed to be as volatile as RuI3) or RuO2 leaves as fast as its vapour pressure in the model allows at 425 to 475 °C in rev-vdW-DF2; 375 to 550 °C in r²SCAN+rVV10; 425 to 525 °C in optB88-vdW; 500 °C in RPBE. That rate is an upper bound, and the pressure can be several powers of ten off, so any etching, onset or end of growth there is unsure. Up to 400 °C the film is etched as RuO4 in only some functionals (350 to 400 °C in RPBE), so that may be their error.", "rev-vdW-DF2": 0.0, "r²SCAN+rVV10": 0.0, "optB88-vdW": 0.0, "RPBE": 0.0}, {"member": "O2 and then H2", "note": "With shared crowding, 0 K. At 250 °C rev-vdW-DF2 favours solid RuO2 after O2, by 0.72 eV an atom. The model keeps such atoms on top, for another dose to remove, so a real film may be less pure, or that solid. The precursor's carbon has no sink in the model's main runs, so any that stays shuts the face, and limits the growth by assumption. A lack of deposition by the precursor alone, or a window's upper end, is therefore no sign that it's stable. RuCl3 (which is assumed to be as volatile as RuI3) or RuO2 leaves as fast as its vapour pressure in the model allows at 425 to 475 °C in rev-vdW-DF2; 375 to 550 °C in r²SCAN+rVV10; 425 to 525 °C in optB88-vdW; 500 °C in RPBE. That rate is an upper bound, and the pressure can be several powers of ten off, so any etching, onset or end of growth there is unsure."}, {"member": "O2 and then NH3", "note": "The precursor's carbon has no sink in the model's main runs, so any that stays shuts the face, and limits the growth by assumption. A lack of deposition by the precursor alone, or a window's upper end, is therefore no sign that it's stable. RuCl3 (which is assumed to be as volatile as RuI3) or RuO2 leaves as fast as its vapour pressure in the model allows at 425 to 475 °C in rev-vdW-DF2; 375 to 550 °C in r²SCAN+rVV10; 425 to 525 °C in optB88-vdW; 500 °C in RPBE. That rate is an upper bound, and the pressure can be several powers of ten off, so any etching, onset or end of growth there is unsure. Up to 400 °C the film is etched as RuO4 in only some functionals (350 to 400 °C in RPBE), so that may be their error.", "rev-vdW-DF2": 0.0, "r²SCAN+rVV10": 0.0, "optB88-vdW": 0.0, "RPBE": 0.0}, {"member": "O3", "note": "The precursor's carbon has no sink in the model's main runs, so any that stays shuts the face, and limits the growth by assumption. A lack of deposition by the precursor alone, or a window's upper end, is therefore no sign that it's stable. RuCl3 (which is assumed to be as volatile as RuI3) leaves as fast as its vapour pressure in the model allows at 425 to 475 °C in rev-vdW-DF2; 375 to 550 °C in r²SCAN+rVV10; 425 to 525 °C in optB88-vdW. That rate is an upper bound, and the pressure can be several powers of ten off, so any etching, onset or end of growth there is unsure. Up to 400 °C the film is etched as RuO4 in only some functionals (350 to 400 °C in RPBE), so that may be their error.", "rev-vdW-DF2": 0.0, "r²SCAN+rVV10": 0.0, "optB88-vdW": 0.0, "RPBE": 0.0}, {"member": "O3 and then H2", "note": "With shared crowding, 0 K. At 250 °C rev-vdW-DF2 favours solid RuO2 after O3, by 0.84 eV an atom. The model keeps such atoms on top, for another dose to remove, so a real film may be less pure, or that solid. The precursor's carbon has no sink in the model's main runs, so any that stays shuts the face, and limits the growth by assumption. A lack of deposition by the precursor alone, or a window's upper end, is therefore no sign that it's stable. RuCl3 (which is assumed to be as volatile as RuI3) leaves as fast as its vapour pressure in the model allows at 425 to 475 °C in rev-vdW-DF2; 375 to 550 °C in r²SCAN+rVV10; 425 to 525 °C in optB88-vdW. That rate is an upper bound, and the pressure can be several powers of ten off, so any etching, onset or end of growth there is unsure."}, {"member": "Si2H6", "note": "With shared crowding, 0 K. At 250 °C rev-vdW-DF2 favours solid Ru2Si3 after Si2H6, by 1.09 eV an atom. The model keeps such atoms on top, for another dose to remove, so a real film may be less pure, or that solid. The precursor's carbon has no sink in the model's main runs, so any that stays shuts the face, and limits the growth by assumption. A lack of deposition by the precursor alone, or a window's upper end, is therefore no sign that it's stable. RuCl3 (which is assumed to be as volatile as RuI3) leaves as fast as its vapour pressure in the model allows at 425 to 475 °C in rev-vdW-DF2; 375 to 550 °C in r²SCAN+rVV10; 425 to 525 °C in optB88-vdW. That rate is an upper bound, and the pressure can be several powers of ten off, so any etching, onset or end of growth there is unsure."}, {"member": "SiH(CH3)3", "note": "The precursor's carbon has no sink in the model's main runs, so any that stays shuts the face, and limits the growth by assumption. A lack of deposition by the precursor alone, or a window's upper end, is therefore no sign that it's stable. RuCl3 (which is assumed to be as volatile as RuI3) leaves as fast as its vapour pressure in the model allows at 425 to 475 °C in rev-vdW-DF2; 375 to 550 °C in r²SCAN+rVV10; 425 to 525 °C in optB88-vdW. That rate is an upper bound, and the pressure can be several powers of ten off, so any etching, onset or end of growth there is unsure.", "rev-vdW-DF2": 0.0, "r²SCAN+rVV10": 0.0, "optB88-vdW": 0.0, "RPBE": 75.0}, {"member": "SiH4", "note": "With shared crowding, 0 K. At 250 °C rev-vdW-DF2 favours solid Ru2Si3 after SiH4, by 1.06 eV an atom. The model keeps such atoms on top, for another dose to remove, so a real film may be less pure, or that solid. The precursor's carbon has no sink in the model's main runs, so any that stays shuts the face, and limits the growth by assumption. A lack of deposition by the precursor alone, or a window's upper end, is therefore no sign that it's stable. RuCl3 (which is assumed to be as volatile as RuI3) leaves as fast as its vapour pressure in the model allows at 425 to 475 °C in rev-vdW-DF2; 375 to 550 °C in r²SCAN+rVV10; 425 to 525 °C in optB88-vdW. That rate is an upper bound, and the pressure can be several powers of ten off, so any etching, onset or end of growth there is unsure."}, {"member": "Zn(C2H5)2", "note": "The precursor's carbon has no sink in the model's main runs, so any that stays shuts the face, and limits the growth by assumption. A lack of deposition by the precursor alone, or a window's upper end, is therefore no sign that it's stable. In r²SCAN+rVV10 the equations couldn't be integrated at some temperatures up to 400 °C, which count as giving no growth. That rate is an upper bound, and the pressure can be several powers of ten off, so any etching, onset or end of growth there is unsure. ", "rev-vdW-DF2": 0.0, "r²SCAN+rVV10": 0.0, "optB88-vdW": 0.0, "RPBE": 0.0}, {"member": "chd", "note": "The precursor's carbon has no sink in the model's main runs, so any that stays shuts the face, and limits the growth by assumption. A lack of deposition by the precursor alone, or a window's upper end, is therefore no sign that it's stable. RuCl3 (which is assumed to be as volatile as RuI3) leaves as fast as its vapour pressure in the model allows at 425 to 475 °C in rev-vdW-DF2; 375 to 550 °C in r²SCAN+rVV10; 425 to 525 °C in optB88-vdW. That rate is an upper bound, and the pressure can be several powers of ten off, so any etching, onset or end of growth there is unsure. ", "rev-vdW-DF2": 0.0, "r²SCAN+rVV10": 0.0, "optB88-vdW": 0.0, "RPBE": 0.0}]}]}